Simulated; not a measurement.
{"subject": "Diffusion of F along the coincidence interface of Cu(111) with β-Si3N4(0001)", "series": ["Solutes and the host's own atoms diffusing along the coincidence interface of Cu(111) with β-Si3N4(0001), in which the moving element changes", "Diffusion of F along interfaces of Cu (fcc), in which the liner or cap changes"], "method": "Plane-wave PAW r²SCAN, at a cutoff of 570 eV, with no spin–orbit coupling, zero-point energy, tunnelling or entropy. The periodic cell has 116 sites and one defect, 7.6 Å from its images. Its size is fixed, as are the atoms at its second interface, 14.0 Å away through the Cu and 11.9 Å on the other side. The perfect crystal's cell has 108 sites, and meshes that are about as dense. A learned potential proposed the defect's forms and the hops between them, some of several atoms at once, from 4.5 Å into the Cu, where heights are negative, to 1.0 Å beyond the interface. The guest wasn't tried on the sites of the Si3N4 or inside that, where it may lie lower. An optimiser of ours then relaxed on r²SCAN's forces the forms that might be lowest, and the forms and saddles of the lowest routes, aiming at 0.03 eV/Å, on 6 k-points and with a Gaussian smearing of 0.25 eV. Those runs had no spin. It passed by those of the host's hops that the potential, corrected by the case's DFT results, put about 0.3 eV or more under their route's top. Hops in which atoms pass from site to site in a ring round the cell were left out. Each relaxed hop was traced from end to end, in steps that move no atom by more than about 1 Å, so a short one may have no points but its ends and its top. No frequencies were calculated. Each energy is a single point on 42 k-points, with a search for lower electronic states, extrapolated from a smearing of 0.15 eV. There the program solves a few k-points and interpolates to the rest, and the search's trials take a coarser mesh. The other methods are such single points on r²SCAN's deciding structures, on 42 k-points, scaled to their own volume of Cu: PBEsol (510 eV, lengths × 0.9964) and RPBE (510 eV, lengths × 1.0269). Lengths, charges and moments are r²SCAN's. A route is a chain of hops that carries F on without end, at least partly along the named direction, and its migration barrier is its highest point over that defect's lowest form. A guest and its vacancy or extra atom travel together, within about half the cell's width, so routes on which they part are left out. Each activation energy counts from the lowest state in its own cell, so where the interface binds the mover it can have a higher one than the crystal and still carry more. An activation energy adds the cost of forming that defect from the lowest state of F in the same cell, with the host's atoms taken from or given to the perfect crystal.", "known_errors": "In random cases without a gap, a second search, twice as hard and on another potential, changed the easiest direction's value by 0.03 eV on average (2% of the mean value), and by over 0.1 eV in 4 of 32, and the other direction's by 0.02 eV on average (1% of the mean value), and by over 0.1 eV in 3 of 32. In tests, mostly of metals' grain boundaries, a new search in a cell of about twice the area changed the easiest direction's value by 0.15 eV on average (8% of the mean value), and by over 0.1 eV in 7 of 12, and the other direction's by 0.13 eV on average (6% of the mean value), and by over 0.1 eV in 3 of 11. One ordered boundary or interface at 0 K isn't a real one, which is more disordered and has many routes.", "lab_check": "This sort missed its lab check, of activation energies along wires' interfaces. Differences between liners or caps were off by 0.39 eV, or 128% of their measured size. Real liners and caps are often amorphous, and ours are crystals.", "clean_interface": {"method": "r²SCAN", "surface_cells_of_wire_and_partner": [9, 1], "angle_between_their_shortest_lattice_vectors_deg": 0.0, "wire_strain_percent": 0, "partner_principal_strains_percent": [-0.3, -0.3], "wire_thickness_A": 14.0, "partner_thickness_A": 11.8, "wire_atoms_in_a_full_layer": 9, "wire_atoms_added_at_the_interface": -3, "wires_outer_layers": [{"atoms": 6, "spacing_from_the_partners_first_layer_A": 1.36}], "pairs_across_the_interface": {"Cu-N": {"shortest_A": 2.0, "within_2.44_A": {"pairs_per_nm2": 12.0, "mean_A": 2.01}}, "Cu-Si": {"shortest_A": 2.43, "within_2.92_A": {"pairs_per_nm2": 12.0, "mean_A": 2.51}}}, "work_of_parting_one_layer_within_the_wire_J_m2": 2.68, "found_by": "learned potentials' searches over translations and the number of the wire's atoms, with the lowest forms relaxed in r²SCAN. The orientation and termination were chosen, and the interface was kept sharp."}, "in_the_perfect_crystal": [{"defect": "F on a site", "searched": {"PET-MAD": {"starts": 5, "forms": 1}, "r²SCAN": {"forms": 1}}, "forms": [{"form": "A", "F": {"neighbours_A": {"Cu": [2.23, 2.36, 2.4, 2.41, 2.45, 2.55, 2.61, 2.7, 2.73, 2.75, 2.78, 2.89]}, "next_atom_beyond_those_A": 3.32, "Voronoi_volume_A3": 11.7, "from_the_nearest_Cu_site_A": 0.36, "Bader_charge_e": -0.75}, "over_the_lowest_form_eV": {"r²SCAN": 0.0}}], "lowest_form_over_the_lowest_state_of_F_here_eV": {"r²SCAN": 0.0, "PBEsol": 0.0, "RPBE": 0.0}}, {"defect": "F in place of Cu, with one Cu vacancy", "searched": {"PET-MAD": {"starts": 20, "forms": 7, "paths": 67}, "r²SCAN": {"forms": 2, "paths": 1, "further_tops_looked_at": 2}}, "forms": [{"form": "A", "F": {"neighbours_A": {"Cu": [2.17, 2.17, 2.18, 2.18]}, "next_atom_beyond_those_A": 2.86, "Voronoi_volume_A3": 13.8, "from_the_nearest_Cu_site_A": 1.26, "Bader_charge_e": -0.76}, "emptiest_Cu_site_before_it_was_emptied": {"neighbours_A": {"Cu": [2.53, 2.53, 2.53, 2.53, 2.53, 2.53, 2.53, 2.53, 2.53, 2.53, 2.53, 2.53]}, "next_atom_beyond_those_A": 3.58, "Voronoi_volume_A3": 11.4}, "nearest_atom_to_that_site_now_A": 1.27, "F_to_that_A": 1.27, "over_the_lowest_form_eV": {"r²SCAN": 0.0}}, {"form": "B", "F": {"neighbours_A": {"Cu": [2.22, 2.24, 2.35, 2.46, 2.48, 2.57, 2.65, 2.69, 2.7]}, "next_atom_beyond_those_A": 2.8, "Voronoi_volume_A3": 11.7, "from_the_nearest_Cu_site_A": 0.42, "Bader_charge_e": -0.76}, "emptiest_Cu_site_before_it_was_emptied": {"neighbours_A": {"Cu": [2.53, 2.53, 2.53, 2.53, 2.53, 2.53, 2.53, 2.53, 2.53, 2.53, 2.53, 2.53]}, "next_atom_beyond_those_A": 3.58, "Voronoi_volume_A3": 11.4}, "nearest_atom_to_that_site_now_A": 2.46, "F_to_that_A": 4.62, "over_the_lowest_form_eV": {"r²SCAN": 0.69}}], "lowest_form_over_the_lowest_state_of_F_here_eV": {"r²SCAN": 0.45, "PBEsol": 0.59, "RPBE": 0.4}, "main_hops": [{"hop": 1, "between_forms": ["A", "B"], "atoms_that_move_A": [["Cu", 2.44], ["F", 1.36]], "F_at_the_top": {"neighbours_A": {"Cu": [2.08, 2.16, 2.25, 2.45, 2.47, 2.63]}, "next_atom_beyond_those_A": 2.83, "Voronoi_volume_A3": 12.4, "Bader_charge_e": -0.76}, "top_over_its_two_ends_eV": {"r²SCAN": [1.04, 0.35]}, "top_over_the_lowest_form_eV": {"r²SCAN": 1.04}}], "lowest_route_in_any_direction": {"hops_in_a_repeat": 6, "repeat_A": 2.53, "highest_hop": 1, "migration_barrier_eV": {"r²SCAN": 1.04, "PBEsol": 1.06, "RPBE": 0.91}}}, {"defect": "F as an interstitial", "searched": {"PET-MAD": {"starts": 23, "forms": 2, "paths": 8}, "r²SCAN": {"forms": 2, "paths": 1}}, "forms": [{"form": "A", "F": {"neighbours_A": {"Cu": [2.05, 2.06, 2.06, 2.06, 2.06, 2.06]}, "next_atom_beyond_those_A": 3.12, "Voronoi_volume_A3": 8.6, "Bader_charge_e": -0.8}, "over_the_lowest_form_eV": {"r²SCAN": 0.0}}, {"form": "B", "F": {"neighbours_A": {"Cu": [1.92, 1.92, 1.93, 1.93]}, "next_atom_beyond_those_A": 2.99, "Voronoi_volume_A3": 9.8, "Bader_charge_e": -0.76}, "over_the_lowest_form_eV": {"r²SCAN": 0.01}}], "lowest_form_over_the_lowest_state_of_F_here_eV": {"r²SCAN": 0.9, "PBEsol": 1.0, "RPBE": 0.87}, "main_hops": [{"hop": 1, "between_forms": ["B", "A"], "atoms_that_move_A": [["F", 1.56]], "F_at_the_top": {"neighbours_A": {"Cu": [1.91, 1.92, 1.92]}, "next_atom_beyond_those_A": 2.33, "Voronoi_volume_A3": 9.3, "Bader_charge_e": -0.78}, "top_over_its_two_ends_eV": {"r²SCAN": [0.2, 0.21]}, "top_over_the_lowest_form_eV": {"r²SCAN": 0.21}}], "lowest_route_in_any_direction": {"hops_in_a_repeat": 2, "repeat_A": 2.53, "highest_hop": 1, "migration_barrier_eV": {"r²SCAN": 0.21, "PBEsol": 0.21, "RPBE": 0.16}}}], "at_the_interface": [{"defect": "F on a site", "searched": {"PET-MAD": {"starts": 21, "forms": 5}, "r²SCAN": {"forms": 2}}, "forms": [{"form": "A", "F": {"height_A": -0.43, "neighbours_A": {"Si": [1.62]}, "next_atom_beyond_those_A": 2.15, "Voronoi_volume_A3": 14.4, "from_the_nearest_Cu_site_A": 1.38, "Bader_charge_e": -0.9}, "over_the_lowest_form_eV": {"r²SCAN": 0.0}}], "lowest_form_over_the_lowest_state_of_F_here_eV": {"r²SCAN": 0.0, "PBEsol": 0.0, "RPBE": 0.0}}, {"defect": "F in place of Cu, with one Cu vacancy", "searched": {"PET-MAD": {"starts": 102, "forms": 73, "paths": 95}, "r²SCAN": {"forms": 7, "paths": 4, "further_tops_looked_at": 1}}, "forms": [{"form": "A", "F": {"height_A": -0.53, "neighbours_A": {"Si": [1.61]}, "next_atom_beyond_those_A": 2.61, "Voronoi_volume_A3": 15.7, "from_the_nearest_Cu_site_A": 1.39, "Bader_charge_e": -0.91}, "emptiest_Cu_site_before_it_was_emptied": {"height_A": -0.68, "neighbours_A": {"N": [2.01]}, "next_atom_beyond_those_A": 2.46, "Voronoi_volume_A3": 12.8}, "nearest_atom_to_that_site_now_A": 1.58, "F_to_that_A": 1.58, "over_the_lowest_form_eV": {"r²SCAN": 0.0}}, {"form": "B", "F": {"height_A": -0.46, "neighbours_A": {"Si": [1.62]}, "next_atom_beyond_those_A": 2.15, "Voronoi_volume_A3": 14.6, "from_the_nearest_Cu_site_A": 1.42, "Bader_charge_e": -0.9}, "emptiest_Cu_site_before_it_was_emptied": {"height_A": -0.68, "neighbours_A": {"N": [2.01]}, "next_atom_beyond_those_A": 2.46, "Voronoi_volume_A3": 12.8}, "nearest_atom_to_that_site_now_A": 2.11, "F_to_that_A": 3.22, "over_the_lowest_form_eV": {"r²SCAN": 0.55}}, {"form": "C", "F": {"height_A": -1.11, "neighbours_A": {"Cu": [2.05, 2.1, 2.12]}, "next_atom_beyond_those_A": 2.64, "Voronoi_volume_A3": 14.1, "from_the_nearest_Cu_site_A": 1.14, "Bader_charge_e": -0.74}, "emptiest_Cu_site_before_it_was_emptied": {"height_A": -0.68, "neighbours_A": {"N": [2.01]}, "next_atom_beyond_those_A": 2.46, "Voronoi_volume_A3": 12.8}, "nearest_atom_to_that_site_now_A": 1.89, "F_to_that_A": 1.89, "over_the_lowest_form_eV": {"r²SCAN": 2.17}}], "lowest_form_over_the_lowest_state_of_F_here_eV": {"r²SCAN": 0.21, "PBEsol": 0.24, "RPBE": 0.14}, "main_hops": [{"hop": 1, "between_forms": ["one that isn't listed", "one that isn't listed"], "atoms_that_move_A": [["F", 2.69]], "F_at_the_top": {"height_A": -1.53, "neighbours_A": {"Cu": [1.98, 2.13, 2.46], "Si": [2.25], "N": [2.52]}, "next_atom_beyond_those_A": 2.81, "Voronoi_volume_A3": 14.1, "Bader_charge_e": -0.78}, "top_over_the_lowest_form_eV": {"r²SCAN": 2.36}}, {"hop": 2, "between_forms": ["C", "one that isn't listed"], "atoms_that_move_A": [["F", 2.3]], "F_at_the_top": {"height_A": -1.11, "neighbours_A": {"Cu": [2.03, 2.2, 2.27]}, "next_atom_beyond_those_A": 2.55, "Voronoi_volume_A3": 14.1, "Bader_charge_e": -0.75}, "top_over_the_lowest_form_eV": {"r²SCAN": 2.37}}, {"hop": 3, "between_forms": ["B", "C"], "atoms_that_move_A": [["F", 2.82]], "F_at_the_top": {"height_A": -1.11, "neighbours_A": {"Cu": [2.05, 2.13, 2.18]}, "next_atom_beyond_those_A": 2.62, "Voronoi_volume_A3": 14.0, "Bader_charge_e": -0.74}, "top_over_its_two_ends_eV": {"r²SCAN": [1.85, 0.22]}, "top_over_the_lowest_form_eV": {"r²SCAN": 2.4}}], "lowest_route_along_[-101]": {"highest_hop": 3, "migration_barrier_eV": {"r²SCAN": 2.4, "PBEsol": 2.16, "RPBE": 2.35}}, "lowest_route_along_[1-21]": {"highest_hop": 3, "migration_barrier_eV": {"r²SCAN": 2.4, "PBEsol": 2.16, "RPBE": 2.35}}}, {"defect": "F as an interstitial", "searched": {"PET-MAD": {"starts": 111, "forms": 16, "paths": 71}, "r²SCAN": {"forms": 4, "paths": 2, "further_tops_looked_at": 6}}, "forms": [{"form": "A", "F": {"height_A": -0.43, "neighbours_A": {"Si": [1.62]}, "next_atom_beyond_those_A": 2.06, "Voronoi_volume_A3": 11.8, "Bader_charge_e": -0.91}, "over_the_lowest_form_eV": {"r²SCAN": 0.0}}, {"form": "B", "F": {"height_A": -1.66, "neighbours_A": {"Cu": [1.98, 1.99, 1.99]}, "next_atom_beyond_those_A": 2.43, "Voronoi_volume_A3": 12.6, "Bader_charge_e": -0.75}, "over_the_lowest_form_eV": {"r²SCAN": 1.07}}, {"form": "C", "F": {"height_A": 0.76, "neighbours_A": {"Cu": [2.1, 2.1, 2.1]}, "next_atom_beyond_those_A": 2.55, "Voronoi_volume_A3": 12.4, "Bader_charge_e": -0.75}, "over_the_lowest_form_eV": {"r²SCAN": 1.49}}], "lowest_form_over_the_lowest_state_of_F_here_eV": {"r²SCAN": 0.32, "PBEsol": 0.37, "RPBE": 0.35}, "main_hops": [{"hop": 1, "between_forms": ["A", "B"], "atoms_that_move_A": [["F", 2.46]], "F_at_the_top": {"height_A": -1.56, "neighbours_A": {"Cu": [1.93, 1.96]}, "next_atom_beyond_those_A": 2.43, "Voronoi_volume_A3": 12.3, "Bader_charge_e": -0.76}, "top_over_its_two_ends_eV": {"r²SCAN": [1.2, 0.13]}, "top_over_the_lowest_form_eV": {"r²SCAN": 1.2}}, {"hop": 2, "between_forms": ["A", "C"], "atoms_that_move_A": [["F", 2.86]], "F_at_the_top": {"height_A": 0.49, "neighbours_A": {"Si": [1.82], "Cu": [1.98, 2.07]}, "next_atom_beyond_those_A": 2.32, "Voronoi_volume_A3": 12.3, "Bader_charge_e": -0.87}, "top_over_its_two_ends_eV": {"r²SCAN": [2.24, 0.74]}, "top_over_the_lowest_form_eV": {"r²SCAN": 2.24}}], "lowest_route_along_[-101]": {"hops_in_a_repeat": 4, "repeat_A": {"[-101]": 3.79, "[1-21]": 6.57}, "highest_hop": 2, "migration_barrier_eV": {"r²SCAN": 2.24, "PBEsol": 1.86, "RPBE": 2.16}}, "lowest_route_along_[1-21]": {"hops_in_a_repeat": 4, "repeat_A": {"[-101]": 3.79, "[1-21]": 6.57}, "highest_hop": 2, "migration_barrier_eV": {"r²SCAN": 2.24, "PBEsol": 1.86, "RPBE": 2.16}}}], "result": {"in the perfect crystal": {"carried_in_r²SCAN_by": "F as an interstitial", "activation_energy_eV": {"r²SCAN": 1.11, "PBEsol": 1.21, "RPBE": 1.04}}, "along [-101]": {"carried_in_r²SCAN_by": "F as an interstitial", "activation_energy_eV": {"r²SCAN": 2.56, "PBEsol": 2.23, "RPBE": 2.48}}, "along [1-21]": {"carried_in_r²SCAN_by": "F as an interstitial", "activation_energy_eV": {"r²SCAN": 2.56, "PBEsol": 2.23, "RPBE": 2.48}}, "segregation_energy_eV_negative_if_bound": {"r²SCAN": -2.69, "PBEsol": -2.42, "RPBE": -2.68}, "easiest_top_over_the_lowest_state_in_the_perfect_crystal_eV": {"r²SCAN": -0.13, "PBEsol": -0.19, "RPBE": -0.2}, "easiest_direction_less_the_perfect_crystal_eV": {"r²SCAN": 1.45, "PBEsol": 1.02, "RPBE": 1.45}, "agreement": "The methods agree on the sign. In r²SCAN, PBEsol and RPBE the activation energy is higher along the interface. They span 0.43 eV, or 30% of the largest.", "with_the_segregation_energy_counted": {"about": "That difference plus the segregation energy is the change in the activation energy of the flux of F, while it's dilute and in equilibrium with the perfect crystal. A strongly bound one soon fills its sites, and then gains less.", "easiest_direction_less_the_perfect_crystal_eV": {"r²SCAN": -1.24, "PBEsol": -1.4, "RPBE": -1.23}, "agreement": "The methods agree on the sign. In r²SCAN, PBEsol and RPBE that flux has a lower activation energy along the interface. They span 0.17 eV, or 12% of the largest."}, "log10_rates": {"about": "The common logarithm of (kT/h) exp(−E/kT), per second, with that activation energy as E. The prefactor is assumed, and entropies and correlation are left out, so it may be off by a few powers of ten.", "at_100_C": {"easiest direction": {"r²SCAN": -21.7, "PBEsol": -17.2, "RPBE": -20.6, "spread": 4.5}, "perfect crystal": {"r²SCAN": -2.1, "PBEsol": -3.5, "RPBE": -1.2, "spread": 2.3}}, "at_400_C": {"easiest direction": {"r²SCAN": -6.0, "PBEsol": -3.5, "RPBE": -5.4, "spread": 2.5}, "perfect crystal": {"r²SCAN": 4.8, "PBEsol": 4.1, "RPBE": 5.4, "spread": 1.3}}}}, "structures": {"of": "F as an interstitial, at the interface, relaxed in r²SCAN", "cell_A": [[7.5849, 0.0, 0.0], [-3.7924, 6.5687, 0.0], [0.0, 0.0, 25.8632]], "interface_at_z_A": 12.93, "symbols": "Cu Cu Cu Cu Cu Cu Cu Cu Cu Si Si Si N N N N Si Si Si N N N N Cu Cu Cu Cu Cu Cu Cu Cu Cu Cu Cu Cu Cu Cu Cu Cu Cu Cu Cu Cu Cu Cu Cu Cu Cu Cu Cu Cu Cu Cu Cu Cu Cu Cu Cu Cu Cu Cu Cu Cu Cu Cu Cu Cu Cu Cu Cu Cu Cu Cu Cu Si Si Si N N N N Si Si Si N N N N Si Si Si N N N N Si Si Si N N N N Si Si Si N N N N Si Si Si N N N N F", "lowest_form_A": [[2.53, 3.04, 25.83], [1.3, 5.21, 25.47], [3.7, 0.68, 25.83], [5.16, 2.87, 25.83], [3.75, 5.14, 25.85], [6.37, 0.77, 25.85], [0.07, 2.86, 25.47], [-1.35, 5.09, 25.47], [1.28, 0.68, 25.85], [0.22, 2.67, 22.4], [1.38, 5.42, 22.4], [-1.58, 5.06, 22.4], [0.01, 4.39, 22.44], [6.22, 1.98, 22.35], [2.78, 4.4, 22.35], [2.4, 0.21, 22.35], [3.6, 3.95, 23.8], [2.38, 1.15, 23.8], [5.42, 1.49, 23.8], [3.8, 2.2, 23.8], [-2.41, 4.61, 23.84], [1.02, 2.18, 23.84], [1.41, 6.37, 23.84], [3.81, 2.23, 1.96], [2.5, 4.45, 1.95], [1.27, 6.6, 1.94], [-1.2, 2.25, 1.94], [-2.49, 4.42, 1.92], [0.02, 0.04, 1.99], [1.27, 2.24, 1.93], [0.02, 4.42, 1.66], [-1.25, 6.56, 1.96], [5.09, 1.54, 3.98], [3.81, 3.74, 3.97], [2.54, 5.91, 4.0], [0.03, 1.54, 3.99], [-1.22, 3.74, 3.94], [-2.5, 5.9, 4.0], [2.55, 1.53, 3.98], [1.26, 3.74, 3.94], [0.03, 5.89, 3.97], [0.03, 3.04, 6.02], [-1.23, 5.22, 6.04], [1.29, 0.84, 6.02], [2.55, 3.03, 6.0], [1.29, 5.21, 6.04], [3.82, 0.83, 6.02], [5.1, 3.04, 6.01], [3.83, 5.22, 6.04], [6.35, 0.84, 6.04], [1.3, 2.34, 8.04], [0.02, 4.52, 8.09], [2.54, 0.15, 8.08], [3.83, 2.33, 8.04], [2.58, 4.52, 8.08], [5.1, 0.14, 8.07], [6.35, 2.33, 8.08], [-2.5, 4.52, 8.1], [0.05, 0.14, 8.07], [2.55, 1.67, 10.1], [1.29, 3.85, 10.08], [0.02, 6.02, 10.06], [5.06, 1.63, 10.12], [3.84, 3.8, 10.17], [2.61, 6.0, 10.11], [0.08, 1.66, 10.08], [-1.22, 3.82, 10.15], [-2.47, 5.99, 10.19], [2.42, 3.14, 12.17], [6.53, 1.01, 12.01], [5.14, 3.08, 12.22], [3.98, 5.21, 12.21], [1.26, 0.98, 12.2], [3.62, 1.03, 12.14], [0.19, 2.55, 13.65], [1.31, 5.25, 13.85], [-1.65, 4.99, 13.63], [-0.05, 4.27, 13.6], [6.14, 2.0, 13.67], [2.75, 4.4, 13.68], [2.42, 0.14, 13.64], [3.58, 3.88, 15.1], [2.39, 1.1, 15.08], [5.34, 1.48, 15.09], [3.76, 2.16, 15.03], [-2.43, 4.58, 15.15], [0.98, 2.11, 15.13], [1.35, 6.32, 15.17], [0.18, 2.62, 16.57], [1.37, 5.38, 16.62], [-1.59, 5.04, 16.58], [-0.01, 4.34, 16.56], [6.18, 1.93, 16.56], [2.77, 4.37, 16.58], [2.38, 0.19, 16.56], [3.59, 3.89, 18.02], [2.4, 1.14, 18.01], [5.37, 1.49, 18.02], [3.78, 2.17, 18.01], [-2.42, 4.59, 18.03], [0.99, 2.15, 18.02], [1.4, 6.34, 18.05], [0.2, 2.66, 19.48], [1.38, 5.4, 19.5], [-1.58, 5.05, 19.48], [0.0, 4.37, 19.48], [6.2, 1.95, 19.46], [2.78, 4.38, 19.47], [2.38, 0.2, 19.47], [3.6, 3.9, 20.92], [2.4, 1.16, 20.91], [5.38, 1.5, 20.92], [3.79, 2.19, 20.94], [-2.41, 4.61, 20.93], [1.01, 2.18, 20.93], [1.41, 6.35, 20.93], [1.24, 6.13, 12.5]], "top_of_the_easiest_route_A": [[2.53, 3.04, 25.83], [1.3, 5.21, 25.47], [3.7, 0.68, 25.83], [5.16, 2.87, 25.83], [3.75, 5.14, 25.85], [6.37, 0.77, 25.85], [0.07, 2.86, 25.47], [-1.35, 5.09, 25.47], [1.28, 0.68, 25.85], [0.22, 2.67, 22.4], [1.38, 5.42, 22.4], [-1.58, 5.06, 22.4], [0.01, 4.39, 22.44], [6.22, 1.98, 22.35], [2.78, 4.4, 22.35], [2.4, 0.21, 22.35], [3.6, 3.95, 23.8], [2.38, 1.15, 23.8], [5.42, 1.49, 23.8], [3.8, 2.2, 23.8], [-2.41, 4.61, 23.84], [1.02, 2.18, 23.84], [1.41, 6.37, 23.84], [3.8, 2.22, 1.97], [2.5, 4.44, 1.95], [1.27, 6.59, 1.94], [-1.21, 2.24, 1.95], [-2.5, 4.41, 1.93], [0.01, 0.03, 2.0], [1.27, 2.23, 1.93], [0.01, 4.41, 1.66], [-1.26, 6.55, 1.96], [5.08, 1.51, 3.99], [3.8, 3.72, 3.98], [2.53, 5.89, 4.01], [0.02, 1.52, 4.0], [-1.23, 3.72, 3.95], [-2.51, 5.88, 4.01], [2.54, 1.51, 3.99], [1.26, 3.71, 3.95], [0.02, 5.87, 3.97], [0.02, 3.01, 6.04], [-1.24, 5.18, 6.05], [1.28, 0.81, 6.04], [2.54, 3.0, 6.02], [1.27, 5.18, 6.05], [3.81, 0.8, 6.02], [5.08, 3.0, 6.01], [3.81, 5.19, 6.04], [6.34, 0.81, 6.05], [1.29, 2.29, 8.06], [0.01, 4.48, 8.12], [2.56, 0.11, 8.1], [3.81, 2.29, 8.05], [2.56, 4.49, 8.1], [5.08, 0.1, 8.08], [6.33, 2.29, 8.09], [-2.51, 4.48, 8.09], [0.02, 0.1, 8.1], [2.55, 1.6, 10.14], [1.28, 3.78, 10.12], [0.04, 5.94, 10.14], [5.01, 1.58, 10.12], [3.82, 3.76, 10.13], [2.55, 5.97, 10.19], [0.06, 1.61, 10.11], [-1.25, 3.77, 10.16], [-2.47, 5.96, 10.14], [2.5, 3.05, 12.14], [6.29, 1.07, 12.01], [5.1, 3.09, 12.26], [4.04, 5.13, 12.1], [1.24, 1.01, 12.18], [3.79, 0.74, 12.22], [0.26, 2.71, 13.64], [1.5, 5.38, 13.78], [-1.62, 5.04, 13.6], [0.04, 4.46, 13.46], [6.17, 2.23, 13.72], [2.59, 4.08, 13.74], [2.42, 0.2, 13.6], [3.58, 3.84, 15.11], [2.4, 1.13, 15.08], [5.39, 1.53, 15.1], [3.79, 2.14, 15.09], [-2.45, 4.63, 15.1], [0.98, 2.13, 15.12], [1.35, 6.37, 15.17], [0.18, 2.65, 16.57], [1.37, 5.39, 16.6], [-1.6, 5.06, 16.55], [-0.02, 4.36, 16.52], [6.19, 1.95, 16.58], [2.78, 4.38, 16.57], [2.37, 0.21, 16.56], [3.59, 3.9, 18.02], [2.4, 1.15, 18.0], [5.37, 1.5, 18.02], [3.78, 2.18, 18.02], [-2.42, 4.6, 18.02], [1.0, 2.17, 18.02], [1.39, 6.34, 18.04], [0.2, 2.66, 19.48], [1.38, 5.41, 19.49], [-1.59, 5.06, 19.47], [-0.0, 4.38, 19.48], [6.2, 1.96, 19.47], [2.79, 4.4, 19.47], [2.38, 0.21, 19.46], [3.6, 3.91, 20.92], [2.4, 1.16, 20.91], [5.38, 1.5, 20.92], [3.8, 2.19, 20.94], [-2.4, 4.61, 20.93], [1.01, 2.18, 20.93], [1.4, 6.35, 20.93], [2.99, 6.34, 13.42]]}, "run_times": ["search for forms and paths on the learned potential PET-MAD, 19 runs (107 to 117 atoms): 2 to 386 s each on 8 vCPUs (AMD EPYC, Intel Xeon).", "search for forms and paths on the learned potential PET-MAD, 3 runs (115 to 117 atoms): 2 to 1,666 s each on 16 vCPUs (AMD EPYC, Intel Xeon).", "force constants on the learned potential PET-MAD, from which DFT's optimiser starts, 7 runs (115 to 117 atoms): 31 to 117 s each on 8 vCPUs (AMD EPYC, Intel Xeon).", "r²SCAN relaxations of forms, paths and saddles in the DFT code, 11 runs (115 to 117 atoms): 12 to 78 s each on one H100.", "r²SCAN single point, with a search for lower electronic states, in the DFT code, 20 runs (107 to 117 atoms): 31 to 45 s each on one H100.", "PBEsol stresses of the perfect crystal, for its lattice, in the DFT code (1 atoms): 4 s on 16 vCPUs (AMD EPYC).", "PBEsol single point, with a search for lower electronic states, in the DFT code, 13 runs (107 to 117 atoms): 21 to 37 s each on one H100.", "RPBE stresses of the perfect crystal, for its lattice, in the DFT code (1 atoms): 5 s on 16 vCPUs (AMD EPYC).", "RPBE single point, with a search for lower electronic states, in the DFT code, 13 runs (107 to 117 atoms): 19 to 30 s each on one H100.", "r²SCAN relaxations of forms, paths and saddles in the DFT code, 7 runs (107 to 109 atoms): 217 to 659 s each on 8 vCPUs (AMD EPYC 9755, Intel Xeon).", "r²SCAN single point, with a search for lower electronic states, in the DFT code (108 atoms): 474 s on 16 vCPUs (AMD EPYC).", "PBEsol single point, with a search for lower electronic states, in the DFT code (108 atoms): 281 s on 16 vCPUs (AMD EPYC).", "RPBE single point, with a search for lower electronic states, in the DFT code (108 atoms): 298 s on 16 vCPUs (AMD EPYC)."]}